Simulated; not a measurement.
{"film": "amorphous In–Ga oxide (In:Ga = 1:5)", "defect": "one H in an oxygen vacancy", "series": "Single H atoms in oxygen vacancies in amorphous In–Ga oxide (In:Ga = 1:5), from site to site", "method": "Plane-wave PAW DFT in our DFT code, at the one k-point (¼, ¼, ¼) and at the film's own fixed lattice. r²SCAN found the structures, with the middle of a smooth cutoff at 330 eV in the searches and then at 540 eV. HSE06, DD-PBE0 and HISS are single points at those structures, at 510 eV. DD-PBE0 has 1/ε∞ = 0.298 of exact exchange, by the film's calculated ε∞, and HISS is a double range-separated hybrid. An even number of electrons was relaxed without spin, and then tested for a lower magnetic state in r²SCAN, but in the hybrids only at saddles with a narrow gap. \"HSE06, relaxed\" is no single point, but has each structure converged again in HSE06. At each charge DFT relaxed starting structures about the site, and for a full shell that stayed there a learned potential proposed more. The lowest form at the site was taken, which needn't be the lowest in the cell. Where hops were searched, it then settled, step by step, into any lower minimum that it reaches with its electrons kept, either over less than 0.2 eV or, if that minimum is no hop away, by a way no higher than its lowest hop. Values are for the settled form unless they say otherwise. Only forms with the H on metal were searched, and a hydroxyl beside trapped electrons may lie lower. Further electrons count as the defect's if a metal within 4.2 Å of the H has a good share of them, so their trap may be a new bond beside it. Some starts at −1 moved metals or an O by 1 to 3 Å to make room for one, and how fast such a form arises is unknown. The learned potential followed up only the first round of those starts, and only where that gave a new or lower form. A hop moves an O or H by over 1.5 Å to another site, or changes what an H is bonded to. It keeps any trapped electrons at every minimum and saddle on its way, and in r²SCAN has a barrier back of at least 0.15 eV. Its barrier is r²SCAN's highest saddle over the start, with no zero-point energy or correction for images. Where it has several, those within 0.1 eV of that one were tested too, and some lower ones, as where its prefactor is large. Its rate adds the waiting time over any of them that lengthens the wait by a quarter or more in some method. An untested one may still be the slowest. A rate is along that one way, and counts no time in any minimum but the start. A hop's end may fall further. A single hop may be undone, so these aren't the activation energies of diffusion. Climbing-image nudged elastic bands (NEBs) ran towards the likeliest neighbouring minima. A saddle was sought at each hump, and any that converged was relaxed down both sides, until saddles, or NEBs with no hump, joined the two ends, or a few rounds had run. The lowest hops found are given, with each sort of end in turn. Rates are from harmonic transition-state theory with quantum modes and no thermal expansion, times Skodje and Truhlar's tunnelling factor for a parabolic barrier. A prefactor is one saddle's rate divided by exp(−barrier/kT), so it includes the zero-point energy, which the barrier leaves out. Every method's rate has r²SCAN's prefactor, in which any other mode within 15 cm⁻¹ of zero counts as 15. The modes are the whole cell's, at the lower cutoff. Structures and charges are r²SCAN's. In, Ga and Zn count as bonded to O within 2.65, 2.35 and 2.5 Å, and to H within 2.45, 2.2 and 2.25. A bond to O is broken or made if it passes that by 0.15 Å on both sides. Coordinates are in Å from the O, the vacant site, the H or the middle of two H.", "film's_making": "The film is modelled by 8 cubic, periodic and stoichiometric cells of 180 atoms, with no surface and no hydrogen of their own. A learned potential cooled each from a melt, at 10 K/ps from 1,900 to 700 K, at no pressure. r²SCAN relaxed the cells to zero pressure, though a cube keeps a shear stress of about 1 GPa, and aged them: it put a vacancy (neutral, and +2) or a proton at each O, or a hydride beside each metal atom, relaxed, undid that and relaxed again, and kept any form that was over 0.04 eV lower with no O–O or metal–metal bond. A wider search can still find lower ones. A sputtered or ALD film isn't made so, and its structure may differ.", "known_errors": "At 34 sites r²SCAN's search was repeated with twice the effort and another seed. Of their 50 lowest barriers, 37 stayed within 0.05 eV. The rest moved by a median of 24%, and three several-fold, mostly as the defect began in another form. At the full cutoff and with opposite finite differences, 12 hops' r²SCAN prefactors moved by 0.08 of a decade (root mean square; 20%), but the harmonic approximation itself wasn't tested. Converged again in cells eight times as large, in r²SCAN at the lower cutoff, 61 barriers moved by 0.10 eV (root mean square; 12% of their mean), and most where the defect rearranges the film widely. Nine more had saddles whose filled level lay over r²SCAN's conduction edge or within 0.3 eV of it, and at least four of those ionised. Even with their electrons kept at the defect, the nine fell by 25% on average (17% in HSE06 at those structures), and two by over 75%. At the same structures, 31 r²SCAN barriers differed in VASP by 0.05 eV (root mean square; 6%). Against the RPA at the same structures, 36 barriers of defects with H were on average 12% lower in r²SCAN, and 7 to 8% in HSE06 and DD-PBE0, while HISS's scattered by 12%. For 24 of bare vacancies, the root mean square difference was 5% in HSE06 and DD-PBE0, 10% in r²SCAN and 14% in HISS.", "lab_check": "We found no measured barrier or rate that is known to be this defect's, so these values are unchecked. Models of films' anneals and transistors' drift that were built on like calculations have missed their tests against measurements.", "cell": {"atoms": "In12 Ga60 O108", "side_Å": 13.06, "film's_density_g/cm³": 5.5}, "site": "cell 3, site 161 (Ga3), an O that was chosen at random, apart from its cell's others", "charges": [{"charge": "+1", "start": {"vacant_O_site_in_the_perfect_film": {"its_metals_(and_how_many_O_each_has)": "Ga at 1.85 Å (4 O), Ga at 1.87 Å (4 O), Ga at 1.95 Å (5 O)", "Bader_charge_e": -1.3, "electron's_potential_energy_over_the_mean_at_O_eV": -0.05}, "hydrogen_is": "H on metal", "hydrogen": [{"nearest_O_Å": 2.791, "its_metals": "Ga at 1.55 Å (3 O)", "Bader_charge_e": -0.38}]}, "search": "51 relaxations at neighbouring places, 29 NEBs and 37 saddles", "hops": [{"hop": "from H on metal to a hydroxyl", "saddles_on_the_way": 1, "H_moves_Å": [1.89], "film's_change": {"furthest_move": "Ga by 0.45 Å", "bonds_broken": "1 Ga–O"}, "saddle": {"its_unstable_mode_moves_most": "H", "hydrogen": [{"nearest_O_Å": 1.331, "next_O_Å": 2.53, "between_those_O_Å": 2.79, "nearest_O's_metals": "Ga at 1.86 Å (4 O), Ga at 1.94 Å (5 O)", "its_metals": "Ga at 1.74 Å (3 O)", "Bader_charge_e": 0.15}], "atoms_within_3.5_Å_of_the_moving_H_xyz": "H 0.00 0.00 0.00; O -1.21 -0.33 0.44; Ga 1.51 0.57 0.65; Ga -0.56 -1.29 1.99; O 0.68 0.14 2.43; Ga -2.38 1.00 1.04; O 0.69 -2.45 1.18; O -0.09 -2.44 -1.78; O 1.91 2.39 0.36; Ga -1.56 -1.45 -2.31; O 0.41 -0.30 -3.26; O -0.13 2.69 -1.94; Ga -1.82 1.97 -1.96; Ga 1.64 2.69 -1.43; O -2.28 0.27 -2.60", "imaginary_wavenumber_cm⁻¹": 1229}, "end": {"hydrogen_is": "a hydroxyl", "hydrogen": [{"nearest_O_Å": 0.968, "next_O_Å": 2.5, "between_those_O_Å": 2.66, "nearest_O's_metals": "Ga at 1.91 Å (4 O), Ga at 2.06 Å (5 O)", "Bader_charge_e": 0.57}], "trapped_electrons": {"of_the_highest_filled_level": "Ga with 3 O has 23% (and gains 0.72 e), Ga with 4 O has 15% (and gains 0.48 e)", "closest_of_those_metals": "Ga–Ga at 2.57 Å, against 3.00 in the perfect film"}}, "end_over_the_start_eV": {"r²SCAN": 0.59, "HSE06": 0.56, "DD-PBE0": 0.61, "HISS": 0.7, "HSE06, relaxed": 0.56}, "barrier_eV": {"r²SCAN": 1.24, "HSE06": 1.33, "DD-PBE0": 1.41, "HISS": 1.58, "HSE06, relaxed": 1.33}, "barrier's_range_across_methods": {"eV": 0.34, "percent_of_their_mean": 25}, "zero-point_change_eV": -0.08, "rates": {"100 °C": {"prefactor_THz": 270.0, "log10_of_the_rate_per_second": {"r²SCAN": -2.3, "HSE06": -3.5, "DD-PBE0": -4.6, "HISS": -6.9, "HSE06, relaxed": -3.6}, "range_in_decades": 4.6, "H's_rate_over_D's": 3.7}, "250 °C": {"prefactor_THz": 87.0, "log10_of_the_rate_per_second": {"r²SCAN": 2.0, "HSE06": 1.1, "DD-PBE0": 0.3, "HISS": -1.3, "HSE06, relaxed": 1.1}, "range_in_decades": 3.3, "H's_rate_over_D's": 2.2}, "400 °C": {"prefactor_THz": 55.0, "log10_of_the_rate_per_second": {"r²SCAN": 4.5, "HSE06": 3.8, "DD-PBE0": 3.2, "HISS": 1.9, "HSE06, relaxed": 3.8}, "range_in_decades": 2.6, "H's_rate_over_D's": 1.8}}}, {"hop": "from H on metal to a hydroxyl", "saddles_on_the_way": 2, "H_moves_Å": [2.21], "film's_change": {"furthest_move": "O by 0.89 Å", "move_over_0.5_Å": "2 O and 1 Ga", "bonds_broken": "1 In–O and 5 Ga–O", "bonds_made": "2 In–O and 1 Ga–O"}, "saddle": {"its_unstable_mode_moves_most": "H", "hydrogen": [{"nearest_O_Å": 1.338, "next_O_Å": 2.73, "between_those_O_Å": 2.69, "nearest_O's_metals": "Ga at 1.84 Å (5 O), Ga at 1.99 Å (5 O)", "its_metals": "Ga at 1.88 Å (3 O)", "Bader_charge_e": 0.14}], "atoms_within_3.5_Å_of_the_moving_H_xyz": "H 0.00 0.00 0.00; O -0.36 -0.18 -1.27; Ga 0.40 0.36 1.81; Ga 0.25 -1.92 -1.34; Ga 0.53 2.62 -0.11; O 1.50 1.75 -1.47; O 0.71 2.24 1.66; Ga 0.33 1.01 -2.70; Ga -2.63 -1.24 -0.30; O -1.34 -2.55 -0.47; O -2.49 -0.50 1.50; O -1.25 2.65 -0.59; O 3.08 0.25 0.32; O 1.36 -2.81 -0.12; Ga 2.63 -1.60 0.71; O 1.97 -1.41 -2.36; O -0.62 0.01 3.43; O 1.95 0.14 2.90", "imaginary_wavenumber_cm⁻¹": 1342}, "end": {"hydrogen_is": "a hydroxyl", "hydrogen": [{"nearest_O_Å": 1.011, "next_O_Å": 1.61, "between_those_O_Å": 2.58, "nearest_O's_metals": "Ga at 1.89 Å (5 O), Ga at 2.00 Å (5 O)", "Bader_charge_e": 0.63}], "trapped_electrons": {"of_the_highest_filled_level": "Ga with 3 O has 21% (and gains 0.61 e), Ga with 4 O has 17% (and gains 0.58 e)", "closest_of_those_metals": "Ga–Ga at 2.57 Å, against 3.00 in the perfect film"}}, "end_over_the_start_eV": {"r²SCAN": 0.3, "HSE06": 0.26, "DD-PBE0": 0.31, "HISS": 0.36, "HSE06, relaxed": 0.25}, "barrier_eV": {"r²SCAN": 1.34, "HSE06": 1.4, "DD-PBE0": 1.47, "HISS": 1.6, "HSE06, relaxed": 1.39}, "barrier's_range_across_methods": {"eV": 0.26, "percent_of_their_mean": 18}, "zero-point_change_eV": -0.07, "rates": {"100 °C": {"prefactor_THz": 170.0, "log10_of_the_rate_per_second": {"r²SCAN": -3.8, "HSE06": -4.7, "DD-PBE0": -5.7, "HISS": -7.4, "HSE06, relaxed": -4.6}, "range_in_decades": 3.6, "H's_rate_over_D's": 5.1}, "250 °C": {"prefactor_THz": 42.0, "log10_of_the_rate_per_second": {"r²SCAN": 0.8, "HSE06": 0.2, "DD-PBE0": -0.6, "HISS": -1.8, "HSE06, relaxed": 0.2}, "range_in_decades": 2.5, "H's_rate_over_D's": 2.5}, "400 °C": {"prefactor_THz": 25.0, "log10_of_the_rate_per_second": {"r²SCAN": 3.4, "HSE06": 2.9, "DD-PBE0": 2.4, "HISS": 1.4, "HSE06, relaxed": 3.0}, "range_in_decades": 2.0, "H's_rate_over_D's": 2.0}}}, {"hop": "H moves among the metals", "saddles_on_the_way": 5, "H_moves_Å": [3.71], "film's_change": {"furthest_move": "O by 1.78 Å", "move_over_0.5_Å": "10 O and 4 Ga", "bonds_broken": "2 In–O and 7 Ga–O", "bonds_made": "4 In–O and 4 Ga–O"}, "saddle": {"its_unstable_mode_moves_most": "H", "hydrogen": [{"nearest_O_Å": 2.314, "its_metals": "Ga at 1.60 Å (3 O), Ga at 2.15 Å (4 O)", "Bader_charge_e": -0.4}], "atoms_within_3.5_Å_of_the_moving_H_xyz": "H 0.00 0.00 0.00; Ga -0.18 -1.04 1.20; Ga 1.83 -0.02 -1.12; O 2.09 -0.84 0.54; O -2.02 -1.10 0.76; O 0.57 -1.08 -2.12; O 1.08 1.96 1.21; Ga -0.55 2.59 0.61; O -0.71 2.58 -1.12; O -1.58 1.73 1.85; O 0.30 -0.52 2.94; In -1.94 -2.27 -0.99; O -2.10 -0.66 -2.30; Ga -2.95 0.42 1.34; O 2.24 1.85 -1.50; Ga 1.04 1.19 2.88; Ga -0.53 -0.13 -3.30; O -0.53 -2.96 1.58", "imaginary_wavenumber_cm⁻¹": 68}, "end": {"hydrogen_is": "H on metal", "hydrogen": [{"nearest_O_Å": 2.285, "its_metals": "Ga at 1.53 Å (3 O)", "Bader_charge_e": -0.35}]}, "end_over_the_start_eV": {"r²SCAN": 1.27, "HSE06": 1.43, "DD-PBE0": 1.49, "HISS": 1.61, "HSE06, relaxed": 1.41}, "barrier_eV": {"r²SCAN": 1.89, "HSE06": 1.92, "DD-PBE0": 1.95, "HISS": 2.01, "HSE06, relaxed": 1.91}, "barrier's_range_across_methods": {"eV": 0.11, "percent_of_their_mean": 6}, "zero-point_change_eV": -0.03, "rates": {"100 °C": {"prefactor_THz": 230.0, "log10_of_the_rate_per_second": {"r²SCAN": -11.2, "HSE06": -11.6, "DD-PBE0": -12.0, "HISS": -12.7, "HSE06, relaxed": -11.5}, "range_in_decades": 1.5, "H's_rate_over_D's": 1.0}, "250 °C": {"prefactor_THz": 230.0, "log10_of_the_rate_per_second": {"r²SCAN": -3.9, "HSE06": -4.1, "DD-PBE0": -4.4, "HISS": -5.0, "HSE06, relaxed": -4.0}, "range_in_decades": 1.1, "H's_rate_over_D's": 1.0}, "400 °C": {"prefactor_THz": 230.0, "log10_of_the_rate_per_second": {"r²SCAN": 0.2, "HSE06": 0.0, "DD-PBE0": -0.2, "HISS": -0.6, "HSE06, relaxed": 0.1}, "range_in_decades": 0.8, "H's_rate_over_D's": 1.0}}}]}], "note_on_the_runs": "A run of rough relaxations has up to four, with the time of all and the steps of the longest.", "run_times": ["rough r²SCAN relaxations of a search, in our DFT code, 18 runs (180 atoms): 528 to 1,442 s each on 4 vCPUs (AMD EPYC, Intel Xeon).", "rough r²SCAN bands, with their saddles and descents, in our DFT code, 29 runs (180 atoms): 523 to 9,634 s each on 4 vCPUs (AMD EPYC, Intel Xeon).", "r²SCAN saddle search and single point, in our DFT code, 3 runs (180 atoms): 257 to 899 s each on 8 vCPUs (AMD EPYC, Intel Xeon).", "single points in HSE06, DD-PBE0, HISS, with the search for lower states, in our DFT code, 6 runs (180 atoms): 41 to 74 s each on one H100.", "HSE06 saddle search and single point, in our DFT code, 3 runs (180 atoms): 27 to 44 s each on one H100.", "r²SCAN relaxation and single point, in our DFT code, 3 runs (180 atoms): 211 to 539 s each on 8 vCPUs (AMD EPYC, Intel Xeon).", "HSE06 relaxation and single point, in our DFT code, 3 runs (180 atoms): 23 to 42 s each on one H100.", "the whole cell's rough r²SCAN force constants, by finite differences, in our DFT code, 4 runs (180 atoms): 196 to 257 s each on one H100."]}